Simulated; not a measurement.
{"series": "Pairs of Fe on a site of Ga with a defect on a site of N in wurtzite GaN, at the charge -1", "what_changes": "the partner", "about": "These values are gathered from the members' own records, and the series may have further members that aren't given here. A pair of members is compared in the methods that have both. The methods disagree on it if two put it in opposite orders, each by more than any stated margin, and it's otherwise too close to tell if one is within that margin. Signs are counted likewise. A percentage is null where the mean size is within the margin. Agreement between methods doesn't show that they're right.", "quantities": [{"quantity": "the relaxation volume with the Fermi level tied to the valence band's edge, in Å³", "methods_and_checks": ["Plane-wave PAW DFT, from supercells' stresses, with each method on its own lattice. Against measurements, and as a share of their mean size, HSE06 missed the volumes of 12 dopants in Si, Ge, GaAs and diamond by 20% on average, the pressure shifts of 16 levels in Si, Ge, GaAs and InP by 19%, and the traceless dipoles of 6 defects in Si and diamond by 26%, with every clear sign right. Most of those levels' shifts are largely the band's own. No other host was checked, and so no oxide or nitride."], "members": [{"member": "As on a site of N", "HSE06": 18.8, "DD-r²SCAN": 18.6, "r²SCAN": 18.1}, {"member": "P on a site of N", "HSE06": 16.0, "DD-r²SCAN": 15.9, "r²SCAN": 15.3}, {"member": "a vacancy of N", "HSE06": -4.5, "DD-r²SCAN": -4.5, "r²SCAN": -5.5}], "agreement": {"margin": 0.7, "all methods": {"on_each_member's_sign": {"agree": 3, "disagree": 0}, "on_each_pair's_order": {"agree": 3, "disagree": 0}}, "DD-r²SCAN against HSE06": {"on_each_member's_sign": {"agree": 3, "disagree": 0}, "on_each_pair's_order": {"agree": 3, "disagree": 0}, "mean_difference": -0.1, "mean_absolute_difference_as_percent_of_the_mean_size": 0.8, "mean_absolute_difference_in_changes_between_members_as_percent_of_their_mean_size": 0.9}, "r²SCAN against HSE06": {"on_each_member's_sign": {"agree": 3, "disagree": 0}, "on_each_pair's_order": {"agree": 3, "disagree": 0}, "mean_difference": -0.8, "mean_absolute_difference_as_percent_of_the_mean_size": 6.1, "mean_absolute_difference_in_changes_between_members_as_percent_of_their_mean_size": 1.3}}}]}